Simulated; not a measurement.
{"property": "energy of slip along a plane", "host": "FeAl", "host_structure": "B2", "slip": "slip by 1/2[1 1 -1] on (1 1 2)", "series": ["The slip by 1/2[1 1 -1] on (1 1 2) in B2 crystals", "Slip in B2 FeAl"], "definition": "It's the generalised stacking-fault energy: the excess over the perfect crystal, for each unit of area, as the crystal above a plane slips on that below. Its highest value is the unstable fault energy, and isn't a dislocation's Peierls barrier. On the straight path the atoms and the cell relax only along the normal. No atom relaxes along the vector, and the plane keeps its smallest cell, so a lower route may exist.", "method": "r²SCAN, with plane waves and PAW, in a leaning periodic cell of 38 atoms with no vacuum, and one slip plane in its 22 Å. The learned potential PET-MAD mapped 99 shifts, up to 0.9 Å to either side of the straight path. It found no route over 4% lower, and r²SCAN's top fell by under 2% when it was shaken and freed sideways. The plane waves faded out smoothly about a cutoff of 510 eV, with Gaussian smearing of 0.2 eV, and energies are taken to zero width. It was relaxed on 8×7×2 (generalised) k-points, and its energy is on 14×12×2 (generalised). r²SCAN gives the perfect crystal a moment of up to 0.81 μB an atom, though it isn't a magnet, so every run was without spin. PBEsol, RPBE and LDA repeated the highest points and the end as single points on r²SCAN's structures, at 390, 390 and 390 eV. The structures were scaled by 0.999 for PBEsol, 1.017 for RPBE and 0.989 for LDA, which brings the pure host to that functional's own volume. There is no spin–orbit coupling, and no vibration or temperature. Neighbours are listed out to 3.00 Å, or to 1.22 times the nearest one's distance if that is more.", "known_errors": "The energy of slip hasn't been checked against measurements. Cells half as long again moved six curves' tops by 0.3% on average. A search on a wider grid, with about four times the points, found no lower unbroken path for any of 20 curves drawn at random.", "geometry_r2SCAN": {"vector_in_the_printed_cells_ang": [0.0, -2.463, 0.0], "its_length_ang": 2.463, "gap_between_the_atomic_planes_ang": 1.161}, "straight_path": {"highest_energy_mJ_per_m2": {"r2SCAN": 1195, "PBEsol": 1176, "RPBE": 1051, "LDA": 1228}, "agreement": "The methods agree on the sign. They span 177, or 15% of their mean size.", "its_share_of_the_vector": 0.5, "steepest_slope_r2SCAN_GPa": 17.14, "curve_r2SCAN": {"share_of_the_vector": [0.1, 0.2, 0.3, 0.4, 0.5, 0.6, 0.7, 0.8, 0.9, 1.0], "energy_mJ_per_m2": [140, 506, 894, 1118, 1195, 1120, 937, 718, 533, 449], "restoring_stress_GPa": [11.2, 17.14, 13.15, 6.21, 0.0, -5.66, -8.61, -8.62, -5.53, -0.55], "expansion_along_the_normal_ang": [-0.01, 0.02, 0.08, 0.15, 0.17, 0.17, 0.17, 0.16, 0.14, 0.1], "shortest_distance_across_the_plane_ang": ["Fe–Al 2.40", "Al–Fe 2.38", "Fe–Al 2.38", "Fe–Fe 2.40", "Fe–Fe 2.34", "Fe–Fe 2.29", "Fe–Fe 2.27", "Fe–Fe 2.28", "Fe–Fe 2.31", "Fe–Fe 2.35"]}, "at_the_highest_point_r2SCAN": {"on_the_coarser_mesh_mJ_per_m2": 1192, "nearest_inequivalent_atoms": [{"element": "Al", "height_ang": -1.76, "neighbours_ang": "1 Fe at 2.428, 2 Fe at 2.435, 2 Fe at 2.465, 2 Fe at 2.545, 1 Al at 2.667, 1 Al at 2.800, 2 Al at 2.823, 2 Al at 2.829", "bader_charge_e": 1.94}, {"element": "Fe", "height_ang": -1.65, "neighbours_ang": "1 Fe at 2.344, 2 Al at 2.391, 2 Al at 2.465, 2 Al at 2.499, 1 Al at 2.517, 4 Fe at 2.865, 1 Fe at 2.905", "bader_charge_e": -1.78}, {"element": "Al", "height_ang": -0.65, "neighbours_ang": "1 Fe at 2.360, 2 Fe at 2.391, 2 Fe at 2.434, 2 Fe at 2.472, 1 Al at 2.667, 1 Al at 2.773, 2 Al at 2.823", "bader_charge_e": 1.87}, {"element": "Fe", "height_ang": -0.44, "neighbours_ang": "1 Fe at 2.344, 2 Al at 2.434, 2 Al at 2.472, 2 Al at 2.545, 1 Al at 2.584, 2 Fe at 2.866, 1 Fe at 2.931", "bader_charge_e": -1.62}, {"element": "Fe", "height_ang": 0.65, "neighbours_ang": "1 Fe at 2.344, 2 Al at 2.434, 2 Al at 2.472, 2 Al at 2.545, 1 Al at 2.584, 2 Fe at 2.866, 1 Fe at 2.931", "bader_charge_e": -1.62}, {"element": "Al", "height_ang": 0.87, "neighbours_ang": "1 Fe at 2.360, 2 Fe at 2.391, 2 Fe at 2.434, 2 Fe at 2.472, 1 Al at 2.667, 1 Al at 2.773, 2 Al at 2.823", "bader_charge_e": 1.87}], "cell_ang": [[4.022, 0.0, 0.0], [0.0, 4.925, 0.0], [-2.011, 2.052, 22.228]], "atoms_ang": ["Fe 2.011 3.284 0.494", "Al 2.011 0.821 0.494", "Fe 0.000 1.642 1.655", "Al 0.000 4.104 1.656", "Fe 2.011 4.925 2.816", "Al 2.011 2.463 2.816", "Fe 0.000 3.284 3.978", "Al 0.000 0.821 3.975", "Fe 2.011 1.642 5.137", "Al 2.011 4.104 5.142", "Fe 0.000 4.925 6.289", "Al 0.000 2.463 6.306", "Fe 2.011 3.284 7.472", "Al 2.011 0.821 7.450", "Fe 0.000 1.642 8.686", "Al 0.000 4.104 8.574", "Fe 2.011 4.925 9.901", "Al 2.011 2.463 9.685", "Fe 0.000 2.052 10.994", "Al 0.000 4.515 11.210", "Fe 2.011 5.336 12.209", "Al 2.011 2.873 12.320", "Fe 0.000 3.694 13.422", "Al 0.000 6.157 13.444", "Fe 2.011 2.052 14.605", "Al 2.011 4.515 14.589", "Fe 0.000 5.336 15.758", "Al 0.000 2.873 15.753", "Fe 2.011 3.694 16.917", "Al 2.011 6.157 16.919", "Fe 0.000 2.052 18.079", "Al 0.000 4.515 18.078", "Fe 2.011 5.336 19.239", "Al 2.011 2.873 19.239", "Fe 0.000 3.694 20.400", "Al 0.000 6.157 20.400", "Fe 2.011 2.052 21.561", "Al 2.011 4.515 21.561"]}}, "energy_at_the_straight_path's_end_mJ_per_m2": {"r2SCAN": 449, "PBEsol": 564, "RPBE": 517, "LDA": 616}, "perfect_crystal_r2SCAN": {"space_group": "Pm-3m (221)", "unstrained_cell_to_which_the_indices_refer": {"a_ang": 2.844, "b_ang": 2.844, "c_ang": 2.844, "alpha": 90.0, "beta": 90.0, "gamma": 90.0}, "bulk_modulus_at_fixed_shape_and_sites_GPa": 196, "atoms": [{"element": "Fe", "neighbours_ang": "8 Al at 2.463, 6 Fe at 2.844", "bader_charge_e": -2.01}, {"element": "Al", "neighbours_ang": "8 Fe at 2.463, 6 Al at 2.844", "bader_charge_e": 2.01}]}, "run_times": ["r²SCAN relaxation of the perfect crystal, in the DFT code (2 atoms): 19 s on 8 vCPUs (AMD EPYC).", "a search of paths of slip on the learned potential PET-MAD (22 atoms): 40 s on 16 vCPUs (AMD EPYC).", "r²SCAN single points of the perfect crystal, in the DFT code (38 atoms): 136 s on 8 vCPUs (AMD EPYC).", "r²SCAN relaxations and single points along a slip, in the DFT code, 11 runs (38 atoms): 108 to 244 s each on 16 vCPUs (AMD EPYC).", "PBEsol search for the perfect crystal's volume, in the DFT code (2 atoms): 4 s on 8 vCPUs (AMD EPYC).", "PBEsol single points on r²SCAN's structures, in the DFT code (38 atoms): 48 s on 16 vCPUs (AMD EPYC).", "RPBE search for the perfect crystal's volume, in the DFT code (2 atoms): 6 s on 8 vCPUs (AMD EPYC).", "RPBE single points on r²SCAN's structures, in the DFT code (38 atoms): 63 s on 16 vCPUs (AMD EPYC).", "LDA search for the perfect crystal's volume, in the DFT code (2 atoms): 4 s on 8 vCPUs (AMD EPYC).", "LDA single points on r²SCAN's structures, in the DFT code (38 atoms): 49 s on 16 vCPUs (AMD EPYC)."]}